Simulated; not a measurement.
{"film": "amorphous In–Ga–Zn oxide (In:Ga:Zn = 1:1:4)", "defect": "one H in an oxygen vacancy", "series": "Single H atoms in oxygen vacancies in amorphous In–Ga–Zn oxide (In:Ga:Zn = 1:1:4), from site to site", "method": "Plane-wave PAW DFT in our DFT code, at the one k-point (¼, ¼, ¼) and at the film's own fixed lattice. r²SCAN found the structures, with the middle of a smooth cutoff at 330 eV in the searches and then at 540 eV. HSE06, DD-PBE0 and HISS are single points at those structures, at 510 eV. DD-PBE0 has 1/ε∞ = 0.272 of exact exchange, by the film's calculated ε∞, and HISS is a double range-separated hybrid. An even number of electrons was relaxed without spin, and then tested for a lower magnetic state in r²SCAN, but in the hybrids only at saddles with a narrow gap. \"HSE06, relaxed\" is no single point, but has each structure converged again in HSE06. At each charge DFT relaxed starting structures about the site, and for a full shell that stayed there a learned potential proposed more. The lowest form at the site was taken, which needn't be the lowest in the cell. Where hops were searched, it then settled, step by step, into any lower minimum that it reaches with its electrons kept, either over less than 0.2 eV or, if that minimum is no hop away, by a way no higher than its lowest hop. Values are for the settled form unless they say otherwise. Only forms with the H on metal were searched, and a hydroxyl beside trapped electrons may lie lower. Further electrons count as the defect's if a metal within 4.2 Å of the H has a good share of them, so their trap may be a new bond beside it. Some starts at −1 moved metals or an O by 1 to 3 Å to make room for one, and how fast such a form arises is unknown. The learned potential followed up only the first round of those starts, and only where that gave a new or lower form. A hop moves an O or H by over 1.5 Å to another site, or changes what an H is bonded to. It keeps any trapped electrons at every minimum and saddle on its way, and in r²SCAN has a barrier back of at least 0.15 eV. Its barrier is r²SCAN's highest saddle over the start, with no zero-point energy or correction for images. Where it has several, those within 0.1 eV of that one were tested too, and some lower ones, as where its prefactor is large. Its rate adds the waiting time over any of them that lengthens the wait by a quarter or more in some method. An untested one may still be the slowest. A rate is along that one way, and counts no time in any minimum but the start. A hop's end may fall further. A single hop may be undone, so these aren't the activation energies of diffusion. Climbing-image nudged elastic bands (NEBs) ran towards the likeliest neighbouring minima. A saddle was sought at each hump, and any that converged was relaxed down both sides, until saddles, or NEBs with no hump, joined the two ends, or a few rounds had run. The lowest hops found are given, with each sort of end in turn. Rates are from harmonic transition-state theory with quantum modes and no thermal expansion, times Skodje and Truhlar's tunnelling factor for a parabolic barrier. A prefactor is one saddle's rate divided by exp(−barrier/kT), so it includes the zero-point energy, which the barrier leaves out. Every method's rate has r²SCAN's prefactor, in which any other mode within 15 cm⁻¹ of zero counts as 15. The modes are the whole cell's, at the lower cutoff. Structures and charges are r²SCAN's. In, Ga and Zn count as bonded to O within 2.65, 2.35 and 2.5 Å, and to H within 2.45, 2.2 and 2.25. A bond to O is broken or made if it passes that by 0.15 Å on both sides. Coordinates are in Å from the O, the vacant site, the H or the middle of two H.", "film's_making": "The film is modelled by 6 cubic, periodic and stoichiometric cells of 156 atoms, with no surface and no hydrogen of their own. A learned potential cooled each from a melt, at 10 K/ps from 1,900 to 700 K, at no pressure. 2 more of this film's cells were dropped for beginning to crystallise. r²SCAN relaxed the cells to zero pressure, though a cube keeps a shear stress of about 1 GPa, and aged them: it put a vacancy (neutral, and +2) or a proton at each O, or a hydride beside each metal atom, relaxed, undid that and relaxed again, and kept any form that was over 0.04 eV lower with no O–O or metal–metal bond. A wider search can still find lower ones. A sputtered or ALD film isn't made so, and its structure may differ.", "known_errors": "At 34 sites r²SCAN's search was repeated with twice the effort and another seed. Of their 50 lowest barriers, 37 stayed within 0.05 eV. The rest moved by a median of 24%, and three several-fold, mostly as the defect began in another form. At the full cutoff and with opposite finite differences, 12 hops' r²SCAN prefactors moved by 0.08 of a decade (root mean square; 20%), but the harmonic approximation itself wasn't tested. Converged again in cells eight times as large, in r²SCAN at the lower cutoff, 61 barriers moved by 0.10 eV (root mean square; 12% of their mean), and most where the defect rearranges the film widely. Nine more had saddles whose filled level lay over r²SCAN's conduction edge or within 0.3 eV of it, and at least four of those ionised. Even with their electrons kept at the defect, the nine fell by 25% on average (17% in HSE06 at those structures), and two by over 75%. At the same structures, 31 r²SCAN barriers differed in VASP by 0.05 eV (root mean square; 6%). Against the RPA at the same structures, 36 barriers of defects with H were on average 12% lower in r²SCAN, and 7 to 8% in HSE06 and DD-PBE0, while HISS's scattered by 12%. For 24 of bare vacancies, the root mean square difference was 5% in HSE06 and DD-PBE0, 10% in r²SCAN and 14% in HISS.", "lab_check": "We found no measured barrier or rate that is known to be this defect's, so these values are unchecked. Models of films' anneals and transistors' drift that were built on like calculations have missed their tests against measurements.", "cell": {"atoms": "In12 Ga12 Zn48 O84", "side_Å": 12.43, "film's_density_g/cm³": 5.7}, "site": "cell 2, site 146 (InGaZn), an O that was chosen at random, apart from its cell's others", "charges": [{"charge": "+1", "start": {"vacant_O_site_in_the_perfect_film": {"its_metals_(and_how_many_O_each_has)": "Ga at 1.86 Å (4 O), Zn at 2.06 Å (5 O), In at 2.09 Å (6 O)", "Bader_charge_e": -1.29, "electron's_potential_energy_over_the_mean_at_O_eV": 0.44}, "hydrogen_is": "H on metal", "hydrogen": [{"nearest_O_Å": 2.6, "its_metals": "In at 1.80 Å (4 O), Zn at 1.95 Å (4 O)", "Bader_charge_e": -0.41}]}, "search": "82 relaxations at neighbouring places, 50 NEBs and 55 saddles", "ionising": "It can give electrons to the conduction band, as it becomes a hydroxyl. In r²SCAN the lowest such way found has its top 1.10 eV over the start. That is only an upper bound, and has no rate, since the band lies well over its true edge at this k-point.", "hops": [{"hop": "from H on metal to a hydroxyl", "saddles_on_the_way": 6, "H_moves_Å": [1.34], "film's_change": {"furthest_move": "O by 1.86 Å", "move_over_0.5_Å": "16 O, 2 Ga and 4 Zn", "bonds_broken": "4 In–O, 3 Ga–O and 7 Zn–O", "bonds_made": "2 In–O, 1 Ga–O and 7 Zn–O"}, "saddle": {"its_unstable_mode_moves_most": "H", "hydrogen": [{"nearest_O_Å": 1.523, "its_metals": "Ga at 1.85 Å (3 O), In at 2.16 Å (5 O)", "Bader_charge_e": -0.17}], "atoms_within_3.5_Å_of_the_moving_H_xyz": "H 0.00 0.00 0.00; O -1.17 -0.78 -0.58; Ga 0.24 1.11 1.46; In 1.95 -0.88 -0.34; O -1.09 2.08 -1.25; Zn 0.88 2.02 -1.50; In -1.84 -1.24 1.48; O -1.60 0.79 1.98; Zn -0.60 -2.32 -1.81; O 1.75 0.58 2.38; O 1.94 0.52 -2.24; O 1.71 -2.05 1.50; In -1.95 0.50 -2.39; O 1.36 -2.38 -1.70; O -0.35 2.88 1.47; In -2.38 2.41 0.67", "imaginary_wavenumber_cm⁻¹": 1162}, "end": {"hydrogen_is": "a hydroxyl", "hydrogen": [{"nearest_O_Å": 0.973, "next_O_Å": 2.42, "between_those_O_Å": 3.02, "nearest_O's_metals": "Zn at 2.14 Å (4 O), In at 2.27 Å (5 O), In at 2.64 Å (6 O)", "Bader_charge_e": 0.51}], "trapped_electrons": {"of_the_highest_filled_level": "Ga with 3 O has 16% (and gains 0.59 e), In with 4 O has 14% (and gains 0.53 e)", "closest_of_those_metals": "Ga–In at 2.82 Å, against 3.46 in the perfect film"}}, "end_over_the_start_eV": {"r²SCAN": -0.15, "HSE06": -0.46, "DD-PBE0": -0.49, "HISS": -0.62, "HSE06, relaxed": -0.45}, "barrier_eV": {"r²SCAN": 0.94, "HSE06": 0.81, "DD-PBE0": 0.8, "HISS": 0.75, "HSE06, relaxed": 0.83}, "barrier's_range_across_methods": {"eV": 0.2, "percent_of_their_mean": 24}, "zero-point_change_eV": 0.01, "rates": {"100 °C": {"prefactor_THz": 2.7, "log10_of_the_rate_per_second": {"r²SCAN": -0.3, "HSE06": 1.5, "DD-PBE0": 1.6, "HISS": 2.4, "HSE06, relaxed": 1.3}, "range_in_decades": 2.6, "H's_rate_over_D's": 3.0}, "250 °C": {"prefactor_THz": 1.6, "log10_of_the_rate_per_second": {"r²SCAN": 3.1, "HSE06": 4.4, "DD-PBE0": 4.5, "HISS": 5.0, "HSE06, relaxed": 4.2}, "range_in_decades": 1.9, "H's_rate_over_D's": 2.0}, "400 °C": {"prefactor_THz": 1.4, "log10_of_the_rate_per_second": {"r²SCAN": 5.1, "HSE06": 6.1, "DD-PBE0": 6.1, "HISS": 6.6, "HSE06, relaxed": 5.9}, "range_in_decades": 1.5, "H's_rate_over_D's": 1.7}}}, {"hop": "from H on metal to a hydroxyl", "saddles_on_the_way": 1, "H_moves_Å": [2.17], "film's_change": {"furthest_move": "O by 0.74 Å", "move_over_0.5_Å": "1 O, 2 Zn and 1 In", "bonds_broken": "1 In–O, 1 Ga–O and 2 Zn–O", "bonds_made": "1 In–O and 1 Zn–O"}, "saddle": {"its_unstable_mode_moves_most": "H", "hydrogen": [{"nearest_O_Å": 1.496, "its_metals": "In at 1.85 Å (4 O)", "Bader_charge_e": -0.06}], "atoms_within_3.5_Å_of_the_moving_H_xyz": "H 0.00 0.00 0.00; O 0.44 0.36 1.38; In 0.79 -1.35 -0.99; Ga -1.01 1.24 2.00; Zn -0.25 1.51 -2.14; Zn 2.17 1.61 -0.16; O 0.74 -2.43 0.95; O 2.66 -0.12 -0.86; Zn 0.40 -1.35 2.53; O 0.68 2.74 -0.85; O -1.77 2.47 0.86; O 0.87 0.24 -3.13; O -2.23 1.68 -2.03", "imaginary_wavenumber_cm⁻¹": 1169}, "end": {"hydrogen_is": "a hydroxyl", "hydrogen": [{"nearest_O_Å": 0.982, "next_O_Å": 2.5, "between_those_O_Å": 2.8, "nearest_O's_metals": "Ga at 1.84 Å (4 O), Zn at 2.15 Å (5 O)", "Bader_charge_e": 0.49}], "trapped_electrons": {"of_the_highest_filled_level": "In with 5 O has 18% (and gains 0.67 e)"}}, "end_over_the_start_eV": {"r²SCAN": 0.3, "HSE06": 0.39, "DD-PBE0": 0.46, "HISS": 0.62, "HSE06, relaxed": 0.35}, "barrier_eV": {"r²SCAN": 1.12, "HSE06": 1.19, "DD-PBE0": 1.22, "HISS": 1.33, "HSE06, relaxed": 1.2}, "barrier's_range_across_methods": {"eV": 0.21, "percent_of_their_mean": 17}, "zero-point_change_eV": -0.04, "rates": {"100 °C": {"prefactor_THz": 94.0, "log10_of_the_rate_per_second": {"r²SCAN": -1.1, "HSE06": -2.1, "DD-PBE0": -2.4, "HISS": -4.0, "HSE06, relaxed": -2.2}, "range_in_decades": 2.9, "H's_rate_over_D's": 3.0}, "250 °C": {"prefactor_THz": 46.0, "log10_of_the_rate_per_second": {"r²SCAN": 2.9, "HSE06": 2.2, "DD-PBE0": 1.9, "HISS": 0.9, "HSE06, relaxed": 2.1}, "range_in_decades": 2.0, "H's_rate_over_D's": 2.0}, "400 °C": {"prefactor_THz": 35.0, "log10_of_the_rate_per_second": {"r²SCAN": 5.2, "HSE06": 4.6, "DD-PBE0": 4.4, "HISS": 3.6, "HSE06, relaxed": 4.6}, "range_in_decades": 1.6, "H's_rate_over_D's": 1.7}}, "notes": ["At the end, in r²SCAN, the highest filled level lies over the conduction edge or within 0.3 eV of it, so in a larger cell the band may take its electrons."]}, {"hop": "from H on metal to a hydroxyl", "saddles_on_the_way": 1, "H_moves_Å": [2.23], "film's_change": {"furthest_move": "O by 0.48 Å"}, "saddle": {"its_unstable_mode_moves_most": "H", "hydrogen": [{"nearest_O_Å": 1.385, "next_O_Å": 2.63, "between_those_O_Å": 3.45, "nearest_O's_metals": "Ga at 1.86 Å (4 O), Zn at 2.02 Å (4 O), Zn at 2.08 Å (4 O)", "its_metals": "In at 1.88 Å (4 O), Zn at 2.01 Å (4 O)", "Bader_charge_e": 0.02}], "atoms_within_3.5_Å_of_the_moving_H_xyz": "H 0.00 0.00 0.00; O 0.71 0.62 -1.01; In 0.29 -0.84 1.66; Zn -0.46 1.96 -0.06; O 0.25 -2.62 0.07; Zn 2.60 -0.07 -0.51; Ga -0.02 0.43 -2.72; O 2.35 0.03 1.48; Zn -1.67 -2.57 -0.09; O -2.43 2.00 0.10; Zn 1.05 -2.45 -1.70; O 0.52 2.94 1.32; O -2.60 -1.44 -1.41; O 0.08 -1.34 -3.05; Zn 1.99 1.84 2.15; In -3.28 0.48 -1.05", "imaginary_wavenumber_cm⁻¹": 1188}, "end": {"hydrogen_is": "a hydroxyl", "hydrogen": [{"nearest_O_Å": 0.986, "next_O_Å": 1.98, "between_those_O_Å": 2.95, "nearest_O's_metals": "Ga at 1.92 Å (4 O), Zn at 2.11 Å (4 O), Zn at 2.25 Å (4 O)", "Bader_charge_e": 0.58}], "trapped_electrons": {"of_the_highest_filled_level": "In with 4 O has 24% (and gains 0.81 e), Zn with 4 O has 11% (and gains 0.21 e)", "closest_of_those_metals": "In–Zn at 2.85 Å, against 3.15 in the perfect film"}}, "end_over_the_start_eV": {"r²SCAN": 0.42, "HSE06": 0.38, "DD-PBE0": 0.42, "HISS": 0.63, "HSE06, relaxed": 0.34}, "barrier_eV": {"r²SCAN": 1.13, "HSE06": 1.19, "DD-PBE0": 1.23, "HISS": 1.42, "HSE06, relaxed": 1.19}, "barrier's_range_across_methods": {"eV": 0.29, "percent_of_their_mean": 24}, "zero-point_change_eV": -0.06, "rates": {"100 °C": {"prefactor_THz": 170.0, "log10_of_the_rate_per_second": {"r²SCAN": -1.1, "HSE06": -1.8, "DD-PBE0": -2.4, "HISS": -5.0, "HSE06, relaxed": -1.8}, "range_in_decades": 3.9, "H's_rate_over_D's": 3.1}, "250 °C": {"prefactor_THz": 70.0, "log10_of_the_rate_per_second": {"r²SCAN": 2.9, "HSE06": 2.4, "DD-PBE0": 2.0, "HISS": 0.1, "HSE06, relaxed": 2.4}, "range_in_decades": 2.8, "H's_rate_over_D's": 2.0}, "400 °C": {"prefactor_THz": 50.0, "log10_of_the_rate_per_second": {"r²SCAN": 5.2, "HSE06": 4.8, "DD-PBE0": 4.5, "HISS": 3.0, "HSE06, relaxed": 4.8}, "range_in_decades": 2.2, "H's_rate_over_D's": 1.7}}}, {"hop": "H moves among the metals", "saddles_on_the_way": 2, "H_moves_Å": [3.77], "film's_change": {"furthest_move": "O by 0.85 Å", "move_over_0.5_Å": "6 O, 2 Zn, 1 In and 1 Ga", "bonds_broken": "1 In–O, 2 Ga–O and 2 Zn–O", "bonds_made": "2 In–O, 1 Ga–O and 1 Zn–O"}, "saddle": {"its_unstable_mode_moves_most": "H", "hydrogen": [{"nearest_O_Å": 2.182, "its_metals": "Ga at 1.72 Å (4 O), Zn at 1.97 Å (4 O)", "Bader_charge_e": -0.5}], "atoms_within_3.5_Å_of_the_moving_H_xyz": "H 0.00 0.00 0.00; Ga -1.34 -0.62 0.88; Zn 1.63 -0.09 -1.09; O 0.18 0.99 -1.94; Ga -1.13 1.78 -0.86; O 0.01 -1.88 1.29; Ga 0.74 1.56 1.50; O -2.35 0.61 -0.14; O -0.50 0.44 2.37; O 2.24 0.91 0.60; O -0.15 2.79 0.41; Ga 0.45 -1.17 2.95; O 2.05 -1.88 -1.71; Zn -0.80 -0.20 -3.16", "imaginary_wavenumber_cm⁻¹": 187}, "end": {"hydrogen_is": "H on metal", "hydrogen": [{"nearest_O_Å": 2.227, "its_metals": "Ga at 1.68 Å (4 O), Ga at 1.95 Å (4 O), Ga at 1.98 Å (4 O)", "Bader_charge_e": -0.51}]}, "end_over_the_start_eV": {"r²SCAN": 1.68, "HSE06": 1.62, "DD-PBE0": 1.61, "HISS": 1.59, "HSE06, relaxed": 1.63}, "barrier_eV": {"r²SCAN": 1.84, "HSE06": 1.81, "DD-PBE0": 1.8, "HISS": 1.78, "HSE06, relaxed": 1.82}, "barrier's_range_across_methods": {"eV": 0.05, "percent_of_their_mean": 3}, "zero-point_change_eV": 0.06, "rates": {"100 °C": {"prefactor_THz": 0.2, "log10_of_the_rate_per_second": {"r²SCAN": -13.5, "HSE06": -13.1, "DD-PBE0": -13.0, "HISS": -12.8, "HSE06, relaxed": -13.3}, "range_in_decades": 0.7, "H's_rate_over_D's": 1.0}, "250 °C": {"prefactor_THz": 0.28, "log10_of_the_rate_per_second": {"r²SCAN": -6.3, "HSE06": -6.0, "DD-PBE0": -5.9, "HISS": -5.7, "HSE06, relaxed": -6.1}, "range_in_decades": 0.5, "H's_rate_over_D's": 1.1}, "400 °C": {"prefactor_THz": 0.33, "log10_of_the_rate_per_second": {"r²SCAN": -2.2, "HSE06": -2.0, "DD-PBE0": -2.0, "HISS": -1.8, "HSE06, relaxed": -2.1}, "range_in_decades": 0.4, "H's_rate_over_D's": 1.1}}}]}], "note_on_the_runs": "A run of rough relaxations has up to four, with the time of all and the steps of the longest.", "run_times": ["rough r²SCAN relaxations of a search, in our DFT code, 35 runs (156 atoms): 279 to 581 s each on 8 vCPUs (AMD EPYC, Intel Xeon).", "rough r²SCAN bands, with their saddles and descents, in our DFT code, 50 runs (156 atoms): 150 to 1,910 s each on 8 vCPUs (AMD EPYC, Intel Xeon).", "r²SCAN saddle search and single point, in our DFT code, 5 runs (156 atoms): 167 to 325 s each on 8 vCPUs (AMD EPYC).", "single points in HSE06, DD-PBE0, HISS, with the search for lower states, in our DFT code, 2 runs (156 atoms): 43 to 55 s each on one H100.", "HSE06 saddle search and single point, in our DFT code (156 atoms): 45 s on one H100.", "r²SCAN relaxation and single point, in our DFT code, 4 runs (156 atoms): 151 to 529 s each on 8 vCPUs (AMD EPYC).", "HSE06 relaxation and single point, in our DFT code (156 atoms): 54 s on one H100.", "the whole cell's rough r²SCAN force constants, by finite differences, in our DFT code, 4 runs (156 atoms): 160 to 173 s each on one H200.", "the whole cell's rough r²SCAN force constants, by finite differences, in our DFT code (156 atoms): 141 s on one H100.", "single points in HSE06, DD-PBE0, HISS, with the search for lower states, in our DFT code, 6 runs (156 atoms): 37 to 95 s each on one H200.", "HSE06 saddle search and single point, in our DFT code, 3 runs (156 atoms): 31 to 39 s each on one H200.", "HSE06 relaxation and single point, in our DFT code, 3 runs (156 atoms): 19 to 29 s each on one H200."]}